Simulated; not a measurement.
{"formula": "CaVO2(PO4)", "space_group": "P2_1/c", "property": "elastic stiffness", "method": {"name": "r²SCAN, from the stresses under strains of about 1% with the atoms relaxed, at 0 K", "program": "dft", "known_error": "In our tests of r²SCAN on semiconductors and insulators without moments, the bulk modulus was typically 6% from the measured one (167 crystals), and the shear modulus 4%, mostly too high (57)."}, "notes": ["The constants are the independent ones, in Voigt's notation, with x along a and y in the plane of a and b.", "The first three moduli are a polycrystal's, as Hill's means of Reuss's and Voigt's bounds, and they give the sound speeds and the Debye temperature. The hydrostatic bulk modulus is a single crystal's, in the limit of zero pressure. The minimum conductivity is Cahill's estimate of what vibrations alone would carry in the same solid fully disordered, at high temperature, and isn't the crystal's.", "An elastically stable crystal can still have unstable vibrations.", "The remaining notes are on the crystal's structure and ground state.", "In our tests on thirteen oxides of pentavalent V, the gap in r²SCAN was from 13% narrower than the measured one to 30% wider, and more often wider."], "structure": {"cell": {"a": 5.366, "b": 9.492, "c": 8.367, "beta": 94.83}, "sites": [["Ca", "4e", 0.1161, 0.1888, 0.4443], ["V", "4e", 0.3349, 0.5951, 0.4102], ["P", "4e", 0.3377, 0.5954, 0.7911], ["O", "4e", 0.0673, 0.6494, 0.3258], ["O", "4e", 0.1207, 0.561, 0.8883], ["O", "4e", 0.2475, 0.6559, 0.6221], ["O", "4e", 0.3067, 0.077, 0.9541], ["O", "4e", 0.489, 0.2064, 0.6227], ["O", "4e", 0.4803, 0.0457, 0.2718]], "relaxed_in": "r²SCAN", "starting_structure": "a guess, made by putting other elements into another crystal's structure, and relaxing or resizing it with learned potentials"}, "values": {"bulk_modulus_GPa": 91.4, "shear_modulus_GPa": 39.8, "young_modulus_GPa": 104, "poisson_ratio": 0.31, "elastically_stable": true, "elastic_constants_GPa": {"C11": 104, "C12": 62.0, "C13": 69.4, "C22": 189, "C23": 64.7, "C33": 168, "C44": 58.4, "C55": 25.0, "C66": 46.9, "C15": 7.2, "C25": -13.1, "C35": 5.1, "C46": -8.5}, "density_g_per_cm3": 3.41, "hydrostatic_bulk_modulus_GPa": 88.1, "bulk_modulus_bounds_GPa": [88.1, 94.8], "shear_modulus_bounds_GPa": [36.0, 43.7], "universal_anisotropy_index": 1.2, "bulk_over_shear_modulus": 2.3, "young_moduli_along_x_y_z_GPa": [64.7, 135, 118], "linear_compressibilities_along_x_y_z_per_TPa": [6.89, 2.15, 2.31], "longitudinal_sound_speed_km_per_s": 6.51, "transverse_sound_speed_km_per_s": 3.42, "mean_sound_speed_km_per_s": 3.82, "debye_temperature_K": 500, "minimum_lattice_thermal_conductivity_W_per_m_K": 1.4}, "ground_state": {"method": "r²SCAN", "program": "dft", "energy_above_hull_meV_per_atom": 0, "magnetic_order": "none"}, "run_times": {"this_property": ["r²SCAN relaxation in a fixed cell for the elastic constants, 9 runs (36 atoms, 54 k-points): from 16 s (2 steps) to 56 s (7 steps) on 16 vCPUs (AMD EPYC), summing to 6.2 min."]}}